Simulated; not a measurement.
{"material": "P6₃/mmc Cr₂AlC(0001) on F-43m Li₂AgSb(110)", "family": "metals on semiconductors and insulators", "design": {"substrate": "Li2AgSb", "film": "Cr2AlC", "fit": 1}, "method": "One abrupt interface between two stoichiometric slabs in vacuum, at 0 K, with the film strained to the substrate. Indices are on the axes of each space group's standard setting. Each crystal was relaxed beforehand in r²SCAN+rVV10 in VASP. The learned potential PET-MAD ranked its faces and endings, and with D3 chose the arrangement, and but for magnetic metals and some other magnets set the film's thinning and inner displacements and each slab's far face, which DFT holds as they are. r²SCAN+rVV10 in our DFT code (PAW, 480 eV, dipole correction) relaxed up to 6 Å on each side of the interface, and the same atoms of each slab alone, for up to three pairs of endings. The values are those of the pair with the highest work of separation less the cost of its two cuts, which is the potential's less what the bare slabs gain in DFT. Band edges are those of the unstrained bulk crystals in HSE06, plus any spin–orbit shift from r²SCAN in VASP, lined up by the atoms' potentials in each slab's middle, and followed to the interface along any field there.", "check_against_measurements": {"summary": "The barriers were compared with published measurements on 249 pairs, whatever face was measured and with a pair's two barriers related by its measured gap, and were 0.45 eV off for electrons and 0.53 for holes (root mean square), with the largest misses on wide gaps. Their differences between two substrates under one metal beat predicting none, though for electrons only narrowly without the gaps of over 5 eV, but those between two metals on one substrate didn't: they were 0.44 eV off against 0.38, though 70% of those measured at 0.2 eV or more had the right sign. The works were compared with those of 62 pairs, mostly from liquid drops on ceramics or glass and then raised by 28% (the median by which the solid metals' calculated surface energies exceed their liquids' measured surface tensions), and were 0.76 J/m² too high on average, most of all on nitrides, SiC and diamond, and their differences were worse than predicting none (1.04 against 0.54 J/m²). The dipole is unchecked. Where two metals' barriers were calculated to differ by 0.65 eV or more, the measured difference was typically a third of that, so a ranking of metals is the calculation's, and may not hold in real contacts. The 25 electron barriers that were calculated at 0.6 eV or less, with 1.5 eV or more for holes, were 0.5 eV too low on average. About a fifth of the library was added after this comparison: most of its magnets, ordered alloys and semimetals, every crystal of over 24 atoms, and those with Pr, Nd or a noble gas. Eleven electron barriers with those metals, seven of them Cr's, were then 0.77 eV off, or 0.43 without Cr on BN, which was 2.2 eV too low. Three more were stopped unfinished.", "properties": {"electron barrier": {"bar": "missed, with an error in a change of substrate of 0.63 eV, against a bar of 0.40 and 1.31 for predicting no change", "least_change_taken_as_resolved": "0.65 eV"}, "hole barrier": {"bar": "missed, with an error in a change of substrate of 0.80 eV, against a bar of 0.40 and 1.71 for predicting no change", "least_change_taken_as_resolved": "0.8 eV"}}, "failed": {"a barrier's change between two metals on one substrate": "an error of 0.44 eV, against a bar of 0.40 and 0.38 for predicting no change", "work of separation": "an error in a change of 1.04 J/m², against a bar of 0.45 and 0.54 for predicting no change"}}, "known_limit": "Against measurements of liquid metals on crystals with a gap, this method's works of separation did worse than predicting no change. They are those of ideal, clean faces, and can be many times the measured ones, above all on diamond, SiC and nitrides. Our DFT code often warns that a k-mesh, which is shifted off Γ, lacks the crystal's symmetry. For 107 bulk crystals with that warning, the HSE06 gaps were within 0.1 eV of VASP's. Its effect on the slabs is untested.", "warnings": ["Cr₂AlC is taken to have no magnetic order, and so has no spin here, whether or not r²SCAN would give it a moment.", "Nothing tests how far the two crystals would react in time, or whether this interface could be grown. Other faces, endings or oxygen contents can give very different values."], "caution": "Some of these results are doubtful; see the notes after them.", "substrate": {"formula": "Li2AgSb", "space_group": "F-43m", "lattice_lengths_A": [6.583, 6.583, 6.583], "face": "(110)", "cells_in_the_ending": 1, "outer_planes_before_relaxing": "Li₂AgSb, Li₂AgSb at 2.3 Å", "on_the_relaxed_bare_face": "each element's outermost atom lies at a depth of 0.0 Å for Sb, 0.1 Å for Li and 0.5 Å for Ag", "hse06_gap_eV": 0.67, "r2scan_rvv10_gap_without_spin_orbit_coupling_eV": 0.7, "spin_orbit_coupling_included": true, "bare_ionisation_energy_eV": 3.79, "bare_electron_affinity_eV": 3.13}, "film": {"formula": "Cr2AlC", "space_group": "P6_3/mmc", "lattice_lengths_A": [2.824, 2.824, 12.603], "face": "(0001)", "cells_in_the_ending": 1, "outer_planes_before_relaxing": "Cr, C at 1.1 Å, Cr at 2.1 Å", "on_the_relaxed_bare_face": "each element's outermost atom lies at a depth of 0.0 Å for Cr, 1.0 Å for C and 4.3 Å for Al", "note": "The lattice lengths are the unstrained crystal's, and the bare levels the strained film's.", "bare_work_function_eV": 4.8}, "fit": "14 cells of Cr₂AlC(0001) on 3 of Li₂AgSb(110), with [1-100] along [1-10], in 91.9 Å² and 232 atoms; the film is strained by −0.1% and −4.8% in the plane and +1.2% along its normal", "values": {"electron_barrier_eV": 0.66, "hole_barrier_eV": 0.0, "work_of_separation_J_per_m2": 2.6, "shortest_distance_across_A": 2.65, "interface_dipole_eV": 1.01}, "standard_errors": {"electron_barrier_eV": 0.2, "hole_barrier_eV": 0.2, "interface_dipole_eV": 0.2}, "definitions": {"electron_barrier_eV": "The substrate's conduction edge less the Fermi level.", "hole_barrier_eV": "The Fermi level less the substrate's valence edge.", "work_of_separation_J_per_m2": "The energy to part the interface into two relaxed slabs, with the film still strained.", "shortest_distance_across_A": "The shortest distance between an atom of the substrate and one of the film.", "interface_dipole_eV": "How far joining raises the film's levels against the substrate's, from where a common vacuum level puts them.", "standard_errors": "Rough allowances for tied endings, a field in a slab, charge in r²SCAN's bands or a semimetal's gap on the k-mesh. They aren't statistical, and leave out the method's own error."}, "search": ["the learned potential PET-MAD, with D3's dispersion, relaxed 32 placings of 2 pairs of endings, and has a work of separation of 2.57 J/m² for this one", "Li₂AgSb ends, before relaxing and in one cell of its face, in Li₂AgSb, Li₂AgSb at 2.3 Å", "Cr₂AlC ends, before relaxing and in one cell of its face, in Cr, C at 1.1 Å, Cr at 2.1 Å"], "other_endings": ["in the same DFT with Cr₂AlC ending in Al, Cr at 2.1 Å, which ranks 1.14 J/m² behind: electron barrier 0.50 eV, hole barrier 0.17 eV, dipole +0.85 eV and work of separation 1.42 J/m², with a bare work function of 4.47 eV for Cr₂AlC and Al–Ag nearest across (its joined cell's furthest atom, of Ag, moved 0.53 Å)"], "bonding": "shortest distance across 2.65 Å (Cr–Ag, the film's atom first); contacts within 1.17 times their covalent radii and 0.7 Å of both atoms' shortest: Cr–Ag 9.8 per nm² at 2.65–3.01 Å, Cr–Sb 9.8 per nm² at 2.66–2.98 Å, Cr–Li 18.5 per nm² at 2.70–2.99 Å", "structure": {"cell_A": [[4.655, 0.0, 0.0], [0.0, 19.749, 0.0], [0.0, 0.0, 48.0]], "symbols": "Li Li Ag Sb Li Li Ag Sb Li Li Ag Sb Li Li Ag Sb Li Li Ag Sb Li Li Ag Sb Li Li Ag Sb Li Li Ag Sb Li Li Ag Sb Li Li Ag Sb Li Li Ag Sb Li Li Ag Sb Li Li Ag Sb Li Li Ag Sb Li Li Ag Sb Li Li Ag Sb Li Li Ag Sb Li Li Ag Sb Li Li Ag Sb Li Li Ag Sb Li Li Ag Sb Li Li Ag Sb Li Li Ag Sb Li Li Ag Sb Li Li Ag Sb Li Li Ag Sb Li Li Ag Sb Li Li Ag Sb Li Li Ag Sb Li Li Ag Sb Al Cr C Cr Al Cr C Cr Al Cr C Cr Al Cr C Cr Al Cr C Cr Al Cr C Cr Al Cr C Cr Al Cr C Cr Al Cr C Cr Al Cr C Cr Al Cr C Cr Al Cr C Cr Al Cr C Cr Al Cr C Cr Al Cr C Cr Al Cr C Cr Al Cr C Cr Al Cr C Cr Al Cr C Cr Al Cr C Cr Al Cr C Cr Al Cr C Cr Al Cr C Cr Al Cr C Cr Al Cr C Cr Al Cr C Cr Al Cr C Cr Al Cr C Cr", "substrate_atoms": 120, "positions_from_the_learned_potential_A": [[2.33, 3.53, 7.04], [0.0, 1.51, 7.27], [2.33, 19.53, 7.37], [0.0, 4.94, 6.94], [0.0, 19.62, 9.39], [2.33, 4.83, 9.53], [4.65, 3.37, 9.37], [2.33, 1.7, 9.36], [2.33, 3.29, 11.73], [0.0, 1.65, 11.73], [2.33, 0.0, 11.73], [0.0, 4.94, 11.73], [0.0, 6.58, 14.05], [2.33, 4.94, 14.05], [0.0, 3.29, 14.05], [2.33, 1.65, 14.05], [2.33, 3.29, 16.38], [0.0, 1.65, 16.38], [2.33, 0.0, 16.38], [0.0, 4.94, 16.38], [0.0, 0.0, 18.71], [2.33, 4.94, 18.71], [0.0, 3.29, 18.71], [2.33, 1.65, 18.71], [2.33, 3.29, 21.04], [0.0, 1.65, 21.04], [2.33, 0.0, 21.04], [0.0, 4.94, 21.04], [0.0, 0.0, 23.36], [2.33, 4.94, 23.36], [0.0, 3.29, 23.36], [2.33, 1.65, 23.36], [2.39, 3.28, 25.65], [0.02, 1.63, 25.69], [2.27, 0.0, 25.68], [0.09, 4.94, 25.63], [4.36, 19.56, 28.02], [2.53, 4.95, 27.93], [0.16, 3.51, 27.98], [2.4, 1.72, 28.04], [2.33, 10.11, 7.04], [0.0, 8.09, 7.27], [2.33, 6.36, 7.37], [0.0, 11.52, 6.94], [0.0, 6.46, 9.39], [2.33, 11.41, 9.53], [4.65, 9.95, 9.37], [2.33, 8.28, 9.36], [2.33, 9.87, 11.73], [0.0, 8.23, 11.73], [2.33, 6.58, 11.73], [0.0, 11.52, 11.73], [0.0, 13.17, 14.05], [2.33, 11.52, 14.05], [0.0, 9.87, 14.05], [2.33, 8.23, 14.05], [2.33, 9.87, 16.38], [0.0, 8.23, 16.38], [2.33, 6.58, 16.38], [0.0, 11.52, 16.38], [0.0, 6.58, 18.71], [2.33, 11.52, 18.71], [0.0, 9.87, 18.71], [2.33, 8.23, 18.71], [2.33, 9.87, 21.04], [0.0, 8.23, 21.04], [2.33, 6.58, 21.04], [0.0, 11.52, 21.04], [0.0, 6.58, 23.36], [2.33, 11.52, 23.36], [0.0, 9.87, 23.36], [2.33, 8.23, 23.36], [2.34, 9.88, 25.74], [0.03, 8.22, 25.75], [2.42, 6.56, 25.61], [4.64, 11.54, 25.66], [0.16, 6.4, 28.0], [1.78, 11.76, 28.0], [4.13, 10.33, 28.05], [2.46, 7.98, 28.07], [2.33, 16.69, 7.04], [0.0, 14.67, 7.27], [2.33, 12.94, 7.37], [0.0, 18.11, 6.94], [0.0, 13.04, 9.39], [2.33, 17.99, 9.53], [4.65, 16.53, 9.37], [2.33, 14.86, 9.36], [2.33, 16.46, 11.73], [0.0, 14.81, 11.73], [2.33, 13.17, 11.73], [0.0, 18.1, 11.73], [0.0, 19.75, 14.05], [2.33, 18.1, 14.05], [0.0, 16.46, 14.05], [2.33, 14.81, 14.05], [2.33, 16.46, 16.38], [0.0, 14.81, 16.38], [2.33, 13.17, 16.38], [0.0, 18.1, 16.38], [0.0, 13.17, 18.71], [2.33, 18.1, 18.71], [0.0, 16.46, 18.71], [2.33, 14.81, 18.71], [2.33, 16.46, 21.04], [0.0, 14.81, 21.04], [2.33, 13.17, 21.04], [0.0, 18.1, 21.04], [0.0, 13.17, 23.36], [2.33, 18.1, 23.36], [0.0, 16.46, 23.36], [2.33, 14.81, 23.36], [2.28, 16.43, 25.66], [4.65, 14.79, 25.6], [2.32, 13.16, 25.63], [4.58, 18.1, 25.68], [4.15, 13.21, 27.99], [1.92, 18.0, 27.97], [4.19, 16.55, 27.97], [1.82, 14.8, 28.02], [1.77, 0.78, 41.06], [1.01, 2.19, 38.88], [0.24, 0.78, 37.8], [1.81, 0.78, 36.69], [1.05, 2.2, 34.59], [1.81, 0.79, 32.52], [0.25, 0.79, 31.4], [1.01, 2.18, 30.29], [1.77, 3.61, 41.06], [1.01, 5.01, 38.88], [0.24, 3.6, 37.8], [1.81, 3.6, 36.69], [1.04, 5.01, 34.58], [1.79, 3.61, 32.48], [0.22, 3.6, 31.38], [0.96, 5.0, 30.3], [4.1, 2.19, 41.06], [3.33, 3.6, 38.88], [2.57, 2.19, 37.8], [4.14, 2.19, 36.69], [3.37, 3.61, 34.58], [4.13, 2.19, 32.5], [2.55, 2.2, 31.4], [3.31, 3.58, 30.27], [1.77, 6.43, 41.06], [1.01, 7.83, 38.88], [0.24, 6.42, 37.8], [1.81, 6.42, 36.69], [1.05, 7.83, 34.58], [1.79, 6.41, 32.47], [0.22, 6.43, 31.34], [1.02, 7.85, 30.29], [4.1, 5.02, 41.06], [3.33, 6.42, 38.88], [2.57, 5.01, 37.8], [4.14, 5.01, 36.69], [3.37, 6.42, 34.58], [4.11, 5.02, 32.46], [2.55, 5.01, 31.34], [3.29, 6.45, 30.26], [1.77, 9.25, 41.06], [1.01, 10.66, 38.88], [0.24, 9.25, 37.8], [1.81, 9.24, 36.69], [1.06, 10.66, 34.59], [1.8, 9.25, 32.51], [0.23, 9.24, 31.39], [1.0, 10.68, 30.34], [4.1, 7.84, 41.06], [3.33, 9.25, 38.88], [2.57, 7.84, 37.8], [4.14, 7.83, 36.69], [3.38, 9.24, 34.59], [4.13, 7.83, 32.49], [2.55, 7.84, 31.41], [3.32, 9.25, 30.31], [1.77, 12.07, 41.06], [1.01, 13.48, 38.88], [0.24, 12.07, 37.8], [1.81, 12.07, 36.69], [1.06, 13.49, 34.58], [1.83, 12.09, 32.49], [0.26, 12.08, 31.39], [1.06, 13.48, 30.26], [4.1, 10.66, 41.06], [3.33, 12.07, 38.88], [2.57, 10.66, 37.8], [4.14, 10.66, 36.69], [3.39, 12.08, 34.58], [4.14, 10.66, 32.51], [2.57, 10.65, 31.41], [3.37, 12.02, 30.31], [1.77, 14.89, 41.06], [1.01, 16.3, 38.88], [0.24, 14.89, 37.8], [1.81, 14.89, 36.69], [1.06, 16.29, 34.58], [1.84, 14.89, 32.46], [0.28, 14.9, 31.34], [1.04, 16.32, 30.26], [4.1, 13.48, 41.06], [3.33, 14.89, 38.88], [2.57, 13.48, 37.8], [4.14, 13.48, 36.69], [3.39, 14.89, 34.58], [4.17, 13.5, 32.46], [2.61, 13.48, 31.35], [3.36, 14.91, 30.24], [1.77, 17.71, 41.06], [1.01, 19.12, 38.88], [0.24, 17.71, 37.8], [1.81, 17.71, 36.69], [1.07, 19.12, 34.59], [1.83, 17.7, 32.5], [0.27, 17.72, 31.39], [1.02, 19.13, 30.33], [4.1, 16.3, 41.06], [3.33, 17.71, 38.88], [2.57, 16.3, 37.8], [4.14, 16.3, 36.69], [3.39, 17.7, 34.59], [4.17, 16.29, 32.47], [2.61, 16.31, 31.35], [3.37, 17.77, 30.32], [4.1, 19.12, 41.06], [3.33, 0.78, 38.88], [2.57, 19.12, 37.8], [4.14, 19.12, 36.69], [3.38, 0.79, 34.6], [4.15, 19.13, 32.51], [2.58, 19.13, 31.43], [3.32, 0.77, 30.32]], "relaxed_positions_A": [[2.33, 3.53, 7.04], [0.0, 1.51, 7.27], [2.33, 19.53, 7.37], [0.0, 4.94, 6.94], [0.0, 19.62, 9.39], [2.33, 4.83, 9.53], [4.65, 3.37, 9.37], [2.33, 1.7, 9.36], [2.33, 3.29, 11.73], [0.0, 1.65, 11.73], [2.33, 0.0, 11.73], [0.0, 4.94, 11.73], [0.0, 6.58, 14.05], [2.33, 4.94, 14.05], [0.0, 3.29, 14.05], [2.33, 1.65, 14.05], [2.33, 3.29, 16.38], [0.0, 1.65, 16.38], [2.33, 0.0, 16.38], [0.0, 4.94, 16.38], [0.0, 0.0, 18.71], [2.33, 4.94, 18.71], [0.0, 3.29, 18.71], [2.33, 1.65, 18.71], [2.33, 3.29, 21.04], [0.0, 1.65, 21.04], [2.33, 0.0, 21.04], [0.0, 4.94, 21.04], [0.0, 0.0, 23.36], [2.33, 4.94, 23.36], [0.0, 3.29, 23.36], [2.33, 1.65, 23.36], [2.39, 3.3, 25.68], [0.01, 1.67, 25.77], [2.28, 0.03, 25.71], [0.08, 4.94, 25.63], [4.36, 19.56, 28.05], [2.56, 4.96, 27.96], [0.17, 3.54, 28.02], [2.45, 1.79, 28.06], [2.33, 10.11, 7.04], [0.0, 8.09, 7.27], [2.33, 6.36, 7.37], [0.0, 11.52, 6.94], [0.0, 6.46, 9.39], [2.33, 11.41, 9.53], [4.65, 9.95, 9.37], [2.33, 8.28, 9.36], [2.33, 9.87, 11.73], [0.0, 8.23, 11.73], [2.33, 6.58, 11.73], [0.0, 11.52, 11.73], [0.0, 13.17, 14.05], [2.33, 11.52, 14.05], [0.0, 9.87, 14.05], [2.33, 8.23, 14.05], [2.33, 9.87, 16.38], [0.0, 8.23, 16.38], [2.33, 6.58, 16.38], [0.0, 11.52, 16.38], [0.0, 6.58, 18.71], [2.33, 11.52, 18.71], [0.0, 9.87, 18.71], [2.33, 8.23, 18.71], [2.33, 9.87, 21.04], [0.0, 8.23, 21.04], [2.33, 6.58, 21.04], [0.0, 11.52, 21.04], [0.0, 6.58, 23.36], [2.33, 11.52, 23.36], [0.0, 9.87, 23.36], [2.33, 8.23, 23.36], [2.34, 9.87, 25.8], [0.02, 8.24, 25.81], [2.4, 6.58, 25.62], [4.64, 11.54, 25.65], [0.19, 6.42, 28.02], [1.77, 11.81, 28.04], [4.15, 10.33, 28.07], [2.49, 7.96, 28.11], [2.33, 16.69, 7.04], [0.0, 14.67, 7.27], [2.33, 12.94, 7.37], [0.0, 18.11, 6.94], [0.0, 13.04, 9.39], [2.33, 17.99, 9.53], [4.65, 16.53, 9.37], [2.33, 14.86, 9.36], [2.33, 16.46, 11.73], [0.0, 14.81, 11.73], [2.33, 13.17, 11.73], [0.0, 18.1, 11.73], [0.0, 19.75, 14.05], [2.33, 18.1, 14.05], [0.0, 16.46, 14.05], [2.33, 14.81, 14.05], [2.33, 16.46, 16.38], [0.0, 14.81, 16.38], [2.33, 13.17, 16.38], [0.0, 18.1, 16.38], [0.0, 13.17, 18.71], [2.33, 18.1, 18.71], [0.0, 16.46, 18.71], [2.33, 14.81, 18.71], [2.33, 16.46, 21.04], [0.0, 14.81, 21.04], [2.33, 13.17, 21.04], [0.0, 18.1, 21.04], [0.0, 13.17, 23.36], [2.33, 18.1, 23.36], [0.0, 16.46, 23.36], [2.33, 14.81, 23.36], [2.27, 16.42, 25.7], [4.64, 14.81, 25.68], [2.32, 13.19, 25.65], [4.58, 18.11, 25.67], [4.16, 13.23, 28.05], [1.96, 17.95, 28.01], [4.28, 16.6, 28.01], [1.85, 14.8, 28.06], [1.77, 0.77, 41.07], [1.01, 2.18, 38.89], [0.24, 0.77, 37.8], [1.81, 0.77, 36.7], [1.06, 2.19, 34.6], [1.79, 0.78, 32.52], [0.23, 0.76, 31.4], [1.0, 2.15, 30.32], [1.77, 3.59, 41.07], [1.01, 5.0, 38.89], [0.24, 3.59, 37.8], [1.81, 3.59, 36.7], [1.05, 5.0, 34.59], [1.78, 3.59, 32.49], [0.22, 3.58, 31.38], [0.96, 4.98, 30.33], [4.1, 2.18, 41.07], [3.33, 3.59, 38.89], [2.57, 2.18, 37.8], [4.14, 2.18, 36.7], [3.38, 3.59, 34.59], [4.11, 2.18, 32.5], [2.55, 2.18, 31.41], [3.31, 3.56, 30.3], [1.77, 6.41, 41.07], [1.01, 7.82, 38.89], [0.24, 6.41, 37.8], [1.81, 6.41, 36.7], [1.06, 7.81, 34.6], [1.78, 6.4, 32.48], [0.22, 6.42, 31.35], [1.0, 7.85, 30.33], [4.1, 5.0, 41.07], [3.33, 6.41, 38.89], [2.57, 5.0, 37.8], [4.14, 5.0, 36.7], [3.38, 6.41, 34.59], [4.1, 5.0, 32.47], [2.55, 5.0, 31.34], [3.3, 6.44, 30.29], [1.77, 9.23, 41.07], [1.01, 10.64, 38.89], [0.24, 9.23, 37.8], [1.81, 9.23, 36.7], [1.08, 10.64, 34.61], [1.79, 9.22, 32.52], [0.24, 9.23, 31.41], [0.99, 10.66, 30.39], [4.1, 7.82, 41.07], [3.33, 9.23, 38.89], [2.57, 7.82, 37.8], [4.14, 7.82, 36.7], [3.4, 9.22, 34.61], [4.12, 7.81, 32.5], [2.55, 7.82, 31.41], [3.32, 9.26, 30.35], [1.77, 12.06, 41.07], [1.01, 13.46, 38.89], [0.24, 12.05, 37.8], [1.81, 12.05, 36.7], [1.07, 13.47, 34.61], [1.83, 12.07, 32.52], [0.28, 12.08, 31.43], [1.06, 13.48, 30.3], [4.1, 10.65, 41.07], [3.33, 12.05, 38.89], [2.57, 10.64, 37.8], [4.14, 10.64, 36.7], [3.41, 12.06, 34.61], [4.14, 10.65, 32.53], [2.57, 10.64, 31.44], [3.38, 11.99, 30.37], [1.77, 14.88, 41.07], [1.01, 16.29, 38.89], [0.24, 14.88, 37.8], [1.81, 14.87, 36.7], [1.08, 16.28, 34.61], [1.83, 14.87, 32.5], [0.28, 14.87, 31.36], [1.05, 16.29, 30.32], [4.1, 13.47, 41.07], [3.33, 14.87, 38.89], [2.57, 13.46, 37.8], [4.14, 13.46, 36.7], [3.4, 14.87, 34.61], [4.16, 13.49, 32.49], [2.61, 13.46, 31.37], [3.34, 14.9, 30.31], [1.77, 17.7, 41.07], [1.01, 19.11, 38.89], [0.24, 17.7, 37.8], [1.81, 17.7, 36.7], [1.08, 19.11, 34.62], [1.82, 17.68, 32.53], [0.27, 17.68, 31.43], [1.02, 19.09, 30.39], [4.1, 16.29, 41.07], [3.33, 17.7, 38.89], [2.57, 16.29, 37.8], [4.14, 16.28, 36.7], [3.41, 17.69, 34.61], [4.16, 16.27, 32.51], [2.6, 16.29, 31.4], [3.37, 17.72, 30.38], [4.1, 19.11, 41.07], [3.33, 0.77, 38.89], [2.57, 19.11, 37.8], [4.14, 19.11, 36.7], [3.39, 0.78, 34.61], [4.14, 19.11, 32.53], [2.58, 19.1, 31.45], [3.31, 0.75, 30.35]], "largest_force_eV_per_A": 0.046}, "notes_on_the_results": {"warnings": ["The Fermi level has reached r²SCAN's own valence band, whose carriers hold it back, so the barriers are less sure. The edges are read just behind the relaxed atoms."]}, "run_times": ["structure search with the learned potential PET-MAD and D3 (232 atoms): 256 s on 16 vCPUs (AMD EPYC).", "r²SCAN+rVV10 potentials and edges of a bulk crystal in our DFT code (4 atoms): 6 s on 16 vCPUs (AMD EPYC).", "HSE06 band edges of a bulk crystal in our DFT code (4 atoms): 9 s on 16 vCPUs (AMD EPYC).", "r²SCAN+rVV10 relaxation of a slab in our DFT code, 5 runs (112 to 232 atoms): 107 to 4,004 s each on 16 vCPUs (Intel Xeon).", "r²SCAN+rVV10 single point of a slab in our DFT code, 5 runs (112 to 232 atoms): 63 to 1,429 s each on 16 vCPUs (Intel Xeon)."]}